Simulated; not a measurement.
{"formula": "Fr2GeS3", "space_group": "C2/m", "property": "orbital make-up of the electronic states", "method": {"name": "r²SCAN+rVV10, with Löwdin's projections of the states", "program": "our DFT code", "known_error": "In our tests on 61 crystals, our DFT code and VASP agreed within 0.05 eV on a centre and 1 point on a share nine times in ten, but another choice of orbitals often changes a share by 10 to 60% of itself, and typically moves a centre by 0.1 eV, or by 0.3 for an early metal's d and 0.7 for a metal's p."}, "notes": ["Our DFT code projects the states on free atoms' orbitals, made orthogonal by Löwdin's method, and our own script averages over energy, so counts and shares are approximate.", "A shell's centre is the mean energy of the middle 80% of its filled states, over all its element's atoms, and its marks are the means around their 10% and 90% points. Its count includes its share of the bonds, so a formally empty shell has one too.", "Energies are from the valence-band top, and states are counted down to −17 eV. A shell may have gaps between its marks, so its centre is a mean and needn't be a level. Weight in a distant band can pull a mark far out, and the centre too.", "The shares of the highest filled and the lowest empty state are means over any states that are degenerate with them. Those within 0.3 eV can differ, since a flatter band nearby can outweigh that state.", "The rest of the states lies in shells that aren't named, such as most elements' outer s, or in no orbital, as between the atoms. Most metals' empty p shells aren't projected on, so their neighbours' counts and shares take in part of that weight.", "The values leave out spin–orbit coupling.", "The remaining notes are on the crystal's structure and ground state.", "Rough estimates, from structures that learned potentials relaxed, put some other structures of this formula higher, and DFT didn't calculate them.", "Nearly all the compounds of Fr from which the hull is built are copies of like elements' compounds, so a missing competing phase is likelier than usual.", "The gap in r²SCAN+rVV10 is typically 20 to 30% too narrow, by our tests."], "structure": {"cell": {"a": 13.885, "b": 7.286, "c": 10.062, "beta": 124.57}, "sites": [["Fr", "4i", 0.0784, 0, 0.3561], ["Fr", "4i", 0.2988, 0, 0.1832], ["Ge", "4i", 0.3861, 0, 0.8208], ["S", "4g", 0, 0.2703, 0], ["S", "4i", 0.2144, 0, 0.7763], ["S", "4i", 0.3917, 0, 0.6108]], "relaxed_in": "r²SCAN+rVV10", "starting_structure": "a guess, made by putting other elements into another crystal's structure, with its cell estimated from like compounds, by learned potentials and a fit to DFT's volumes"}, "values": {"filled_shells": {"Ge 4s": {"electrons_per_atom": 1.2, "centre_eV": -9.51, "lower_mark_eV": -14.0, "upper_mark_eV": -5.8}, "Ge 4p": {"electrons_per_atom": 2.2, "centre_eV": null, "lower_mark_eV": null, "upper_mark_eV": -2.2}, "S 3p": {"electrons_per_atom": 4.9, "centre_eV": -1.38, "lower_mark_eV": -4.8, "upper_mark_eV": -0.2}}, "shares_within_0.3_eV_of_the_valence_band_top_percent": {"S 3p": 96, "the rest": 4}, "shares_within_0.3_eV_of_the_conduction_band_bottom_percent": {"S 3p": 44, "Ge 4s": 29, "Ge 4p": 9, "the rest": 18}, "shares_of_the_highest_filled_state_percent": {"S 3p": 97, "the rest": 3}, "shares_of_the_lowest_empty_state_percent": {"S 3p": 36, "Ge 4s": 27, "Ge 4p": 11, "the rest": 26}}, "ground_state": {"method": "r²SCAN+rVV10", "program": "our DFT code", "energy_above_hull_meV_per_atom": 0, "magnetic_order": "none"}, "notes_on_the_results": {"notes": ["Part of Ge 4p lies far down, among the s bands, which pull its lower mark down to −12.0 eV, and can pull its centre too, which comes out at −5.73 eV, so neither is given as a value."]}, "run_times": {"this_property": ["Our DFT code, r²SCAN+rVV10 single point with density of states (12 atoms, 4×4×4 k-mesh, 9×9×9 k-mesh for the density of states): 29 s on 16 vCPUs (AMD EPYC)."]}}